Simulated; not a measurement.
{"series": "Adsorption of fluorinating gases on α-cristobalite SiO₂(101) with 4.9 Si–CH₃ per nm²", "what_changes": "the gas", "about": "These values are gathered from the members' own records, and the series may have further members that aren't given here. A pair of members is compared in the methods that have both. The methods disagree on it if two put it in opposite orders, each by more than any stated margin, and it's otherwise too close to tell if one is within that margin. Signs are counted likewise. A percentage is null where the mean size is within the margin. Agreement between methods doesn't show that they're right.", "quantities": [{"quantity": "adsorption energy, in eV", "methods_and_checks": ["Plane-wave PAW DFT, with one adsorbate in a periodic slab's cell. A learned potential proposed the poses, r²SCAN+rVV10 relaxed the best, and the other functionals took its lowest structure, which they relaxed again on metals and left as it was elsewhere, so another form may be lower in them. Each value is for the lowest structure found in which the adsorbate stays whole, counted from the clean slab and the free adsorbate, and is negative for binding. A member that reacted in every start, or in effect in its lowest structure, is missing. Reactions weren't searched for and no barrier was calculated, so a member with no remark on a lower product may be only metastable too. Members can also differ in their cell, as each one's coverage shows, and unlike surfaces in their slab's thickness and in how fully they're ended."], "members": [{"member": "HF", "note": "0.6 per nm²; hydrogen-bonded; its class is unchecked against measurements", "r²SCAN+rVV10": -0.47, "rev-vdW-DF2": -0.4, "RPBE-D3": -0.36, "HSE06-D3": -0.38, "ωB97M-V": -0.42}, {"member": "F2", "note": "0.6 per nm²; no bond to the surface; the search also met a lower product of a reaction, at -6.41 eV in r²SCAN+rVV10; its class is unchecked against measurements", "r²SCAN+rVV10": -0.21, "rev-vdW-DF2": -0.19, "RPBE-D3": -0.13, "HSE06-D3": -0.04, "ωB97M-V": -0.08}, {"member": "NF3", "note": "0.6 per nm²; no bond to the surface; the search also met a lower product of a reaction, at -3.46 eV in r²SCAN+rVV10; its class is unchecked against measurements", "r²SCAN+rVV10": -0.2, "rev-vdW-DF2": -0.14, "RPBE-D3": -0.1, "HSE06-D3": -0.11, "ωB97M-V": -0.19}, {"member": "SF6", "note": "0.6 per nm²; no bond to the surface; its class is unchecked against measurements", "r²SCAN+rVV10": -0.22, "rev-vdW-DF2": -0.17, "RPBE-D3": -0.19, "HSE06-D3": -0.2, "ωB97M-V": -0.21}, {"member": "ClF3", "note": "0.6 per nm²; no bond to the surface; the search also met a lower product of a reaction, at -4.85 eV in r²SCAN+rVV10; its class is unchecked against measurements", "r²SCAN+rVV10": -0.47, "rev-vdW-DF2": -0.42, "RPBE-D3": -0.34, "HSE06-D3": -0.29, "ωB97M-V": -0.36}, {"member": "XeF2", "note": "0.6 per nm²; no bond to the surface; the search also met a lower product of a reaction, at -2.15 eV in r²SCAN+rVV10; its class is unchecked against measurements", "r²SCAN+rVV10": -0.3, "rev-vdW-DF2": -0.22, "RPBE-D3": -0.24, "HSE06-D3": -0.29, "ωB97M-V": -0.31}], "agreement": {"margin": 0.05, "all methods": {"on_each_member's_sign": {"agree": 5, "disagree": 0, "too_close_to_tell": 1}, "on_each_pair's_order": {"agree": 8, "disagree": 0, "too_close_to_tell": 7}}, "rev-vdW-DF2 against r²SCAN+rVV10": {"on_each_member's_sign": {"agree": 6, "disagree": 0}, "on_each_pair's_order": {"agree": 9, "disagree": 0, "too_close_to_tell": 6}, "mean_difference": 0.055, "mean_absolute_difference_as_percent_of_the_mean_size": 17.6, "mean_absolute_difference_in_changes_between_members_as_percent_of_their_mean_size": 16.7}, "RPBE-D3 against r²SCAN+rVV10": {"on_each_member's_sign": {"agree": 6, "disagree": 0}, "on_each_pair's_order": {"agree": 10, "disagree": 0, "too_close_to_tell": 5}, "mean_difference": 0.085, "mean_absolute_difference_as_percent_of_the_mean_size": 27.3, "mean_absolute_difference_in_changes_between_members_as_percent_of_their_mean_size": 30.3}, "HSE06-D3 against r²SCAN+rVV10": {"on_each_member's_sign": {"agree": 5, "disagree": 0, "too_close_to_tell": 1}, "on_each_pair's_order": {"agree": 10, "disagree": 0, "too_close_to_tell": 5}, "mean_difference": 0.0933, "mean_absolute_difference_as_percent_of_the_mean_size": 29.9, "mean_absolute_difference_in_changes_between_members_as_percent_of_their_mean_size": 58.8}, "ωB97M-V against r²SCAN+rVV10": {"on_each_member's_sign": {"agree": 6, "disagree": 0}, "on_each_pair's_order": {"agree": 10, "disagree": 0, "too_close_to_tell": 5}, "mean_difference": 0.05, "mean_absolute_difference_as_percent_of_the_mean_size": 17.1, "mean_absolute_difference_in_changes_between_members_as_percent_of_their_mean_size": 47.1}}}]}